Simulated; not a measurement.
{"reaction": "Mo(C6H6)(CO)2 + SiH4 → MoH(C6H6)(SiH3)(CO)2", "what": "Oxidative addition in the gas: the metal inserts into the Si–H bond of SiH4.", "abbreviations": {"C6H6": "benzene, C6H6"}, "about": "One reaction of two uncharged molecules in the gas. The first is a precursor for atomic layer or chemical vapour deposition, a fragment of one or the product of its earlier exchanges, and the other a co-reactant, etchant, by-product or radical that it may meet. Such reactions run where doses overlap, and are only analogues of those on a surface. The reaction was listed by rule, so the same pair may react faster in another way, and its molecules may never have been made. Each is taken as a monomer, though some, such as BH3 and many of Al's, dimerise. Formulas show which atoms are joined, and no multiple bonds.", "method": {"program": "PySCF 2.15.1, in Gaussian basis sets with density fitting. Elements beyond Kr have scalar-relativistic core potentials, and lighter ones no relativity.", "search": "The learned potential OrbMol-v2 searched each molecule's shapes, conformers and spins. It sought the path from random guesses with the bonds half made, and by drawing the free molecules together, and followed each saddle down on both sides. Isomers of one complex are taken to interconvert freely.", "structures": "The lowest few forms of each molecule and the lowest path's saddles were relaxed in ωB97X-D3(BJ), in def2-TZVP with def2-SVP on C and H. So were that path's intermediates, and the reactants' complex and the deepest one where the potential binds them by over 34 kJ/mol, in one whole spin. That functional also gave the harmonic vibrations (by finite differences), the dipoles, the Mayer bond orders and the Hirshfeld charges, whose free atoms are spherical, spin-restricted Hartree–Fock ones.", "energies": "Single points on those structures in def2-TZVPD, with no counterpoise correction. ωB97M-V is the main method, and each molecule has the spin that is lowest in it. Open shells are unrestricted, and so is a singlet saddle, pair's complex or molecule with a partly filled d shell, where ωB97X-D3(BJ) finds that lower. Those states were tested for stability only in that functional, from which the others start. The d⁰ molecules of Cr, Ru and Os were tested too, unless a doubt says otherwise, but are taken as open shells only where all four functionals prefer that by 8 kJ/mol or more, since exact exchange favours it. Other singlet molecules are restricted and untested. r²SCAN has no exact exchange, and usually puts barriers too low. Spin–orbit coupling is left out, but for the levels of free O, OH and halogen atoms, which are from separate first-order PBE0 runs in our DFT code.", "thermal_terms": "Ideal gases at 1 bar, of rigid rotors with unscaled harmonic vibrations, each in one conformer. The entropy of modes under about 100 cm⁻¹ is damped by Grimme's formula. All the methods share these terms.", "rates": "Transition-state theory from the free reactants over each saddle, with Eckart's tunnelling. That is in series with their meeting, as hard spheres 5 Å across, and with the products' parting, by detailed balance with such a meeting (or for a single product, with its falling apart at kT/h). They're forward rates, in the limit of high pressure, with any complex in a steady state. An error of 10 kJ/mol changes one eightfold at 300 °C. The shared entropies' error can be tenfold too, and isn't in the spread."}, "known_errors": ["Against measurements on small molecules, ωB97M-V missed three of our five marks. Its reaction enthalpies are off by 7 kJ/mol on average (8%) in 27 cases with no transition metal, which passed, and by 20 (24%) in 14 with one, which missed. Its 16 rates of abstraction are off threefold on average, which passed. Its 12 other rates are off twentyfold, and their changes between like cases by 106%, which missed. The worst are its only two of transition metals: Ti(NMe2)4 with NH3 is ten million times too slow, for no known reason, and Fe(CO)4 with H2, which changes spin, 20,000 times too fast. Its 20 activation energies are off by 7 kJ/mol (42%), which missed. In that order CCSD(T), which lacks that Ti case, is off by 6%, 16%, elevenfold, eightfold and 21%. Four more cases have no calculated rate. Nearly all the rates are of silanes and germanes, and none is of Mo, W, Ru, Rh or Ir, nor of an exchange between centres, a silylation, an addition to an oxo or a transfer of O.", "In 47 random cases with a rate, most of them small, a separate search from other random starts gave one over ten times higher in 1 (2%), by 300,000 times, and over ten times lower in 2.", "DFT refines only the potential's lowest saddle for a stage, unless that fails. "], "molecules": {"Mo(C6H6)(CO)2": {"spin": "singlet", "charges_e": ["Mo +0.32"], "dipole_D": 3.94, "symmetry_number": 1}, "SiH4": {"spin": "singlet", "reacting_bonds": ["Si–H 1.48 Å, order 0.96"], "charges_e": ["Si +0.29"], "dipole_D": 0.0, "symmetry_number": 12}, "MoH(C6H6)(SiH3)(CO)2": {"spin": "singlet", "reacting_bonds": ["Mo–Si 2.50 Å, order 0.72", "Mo–H 1.72 Å, order 0.57"], "charges_e": ["Mo +0.21"], "dipole_D": 6.4, "symmetry_number": 1}}, "the_parted_bond_in_the_product": "Si–H 1.85 Å, order 0.33", "reaction_enthalpy_at_298_K_kJ_mol": {"ωB97M-V": -128.8, "PW6B95-D3(BJ)": -125.8, "PBE0-D3(BJ)": -137.9, "r²SCAN-D4": -134.1, "range": "12.1 kJ/mol, 9% of their mean size", "signs": "agree"}, "of_which_zero_point_kJ_mol": 8.7, "reaction_entropy_at_298_K_J_mol_K": -146.7, "ωB97M-V_reaction_free_energy_at_1_bar_kJ_mol": {"100 °C": -73.8, "200 °C": -59.0, "300 °C": -44.3, "400 °C": -29.8}, "paths": [{"whole_spin": "singlet", "tries": 72, "path": "The lowest found. A lower one may exist.", "stages": [{"no_saddle_in_DFT": "On the potential the free reactants can fall together into the product with no barrier. ωB97X-D3(BJ) single points at 24 places on that approach, from +4 to -150 kJ/mol over those molecules in their lowest spins, rise by 6 kJ/mol, so there may be a barrier of up to about that, but a search from their top found no saddle of this reaction."}]}], "rates": {"no_saddle": "The methods enter only by the reaction's free energy, so their agreement says nothing of the rate's error.", "°C": [100, 200, 300, 400], "log10_rate_constant_cm3_per_molecule_and_s": {"hard spheres": [-9.4, -9.3, -9.3, -9.3]}, "ωB97M-V_log10_chance_per_collision": [0.0, 0.0, 0.0, 0.0], "ωB97M-V_limited_at_300_°C_by": "the reactants' meeting, so this is only a ceiling, and the need to line up can make the real rate far lower"}, "doubts": ["A single product has to lose its energy in collisions, so at a reactor's low pressure the rate can be far lower, or the product may fall apart in another way.", "Some of these results are doubtful; see the notes after them."], "notes_on_the_results": {"doubts": ["A stage of the singlet path has no saddle in DFT, and its rate takes that stage to be no bottleneck.", "In the product the parted bond is only 0.37 Å longer than it was, so some of it remains, as a bridge or as in a σ complex."]}, "run_times": ["search over shapes, conformers and spins, with the learned potential OrbMol-v2, 3 runs (5 to 22 atoms): 13 to 207 s each on 4 vCPUs (AMD EPYC, Intel Xeon).", "ωB97X-D3(BJ) relaxations and vibrations, and single points in four functionals, in PySCF (17 atoms): 4,476 s on 8 vCPUs (AMD EPYC).", "ωB97X-D3(BJ) relaxations and vibrations, and single points in four functionals, in PySCF (5 atoms): 24 s on 4 vCPUs (AMD EPYC).", "ωB97X-D3(BJ) relaxations and vibrations, and single points in four functionals, in PySCF (22 atoms): 3,706 s on 16 vCPUs (AMD EPYC).", "search for a reaction's path, with the learned potential OrbMol-v2 (22 atoms): 738 s on 16 vCPUs (AMD EPYC).", "ωB97X-D3(BJ) single points along a path, and a saddle search from its top, in PySCF (22 atoms): 8,083 s on 16 vCPUs (AMD EPYC)."]}